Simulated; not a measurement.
{"material": "Fm-3m Co(111) on Fm-3m K₂Se(111)", "family": "metals on semiconductors and insulators", "design": {"substrate": "K2Se", "film": "Co Fm-3m", "fit": 1}, "method": "One abrupt interface between two stoichiometric slabs in vacuum, at 0 K, with the film strained to the substrate. Indices are on the axes of each space group's standard setting. Each crystal was relaxed beforehand in r²SCAN+rVV10 in VASP. The learned potential PET-MAD ranked its faces and endings, and with D3 chose the arrangement, and but for magnetic metals and some other magnets set the film's thinning and inner displacements and each slab's far face, which DFT holds as they are. r²SCAN+rVV10 in our DFT code (PAW, 480 eV, dipole correction) relaxed up to 6 Å on each side of the interface, and the same atoms of each slab alone, for up to three pairs of endings. The values are those of the pair with the highest work of separation less the cost of its two cuts, which is the potential's less what the bare slabs gain in DFT. Band edges are those of the unstrained bulk crystals in HSE06, plus any spin–orbit shift from r²SCAN in VASP, lined up by the atoms' potentials in each slab's middle, and followed to the interface along any field there.", "check_against_measurements": {"summary": "The barriers were compared with published measurements on 249 pairs, whatever face was measured and with a pair's two barriers related by its measured gap, and were 0.45 eV off for electrons and 0.53 for holes (root mean square), with the largest misses on wide gaps. Their differences between two substrates under one metal beat predicting none, though for electrons only narrowly without the gaps of over 5 eV, but those between two metals on one substrate didn't: they were 0.44 eV off against 0.38, though 70% of those measured at 0.2 eV or more had the right sign. The works were compared with those of 62 pairs, mostly from liquid drops on ceramics or glass and then raised by 28% (the median by which the solid metals' calculated surface energies exceed their liquids' measured surface tensions), and were 0.76 J/m² too high on average, most of all on nitrides, SiC and diamond, and their differences were worse than predicting none (1.04 against 0.54 J/m²). The dipole is unchecked. Where two metals' barriers were calculated to differ by 0.65 eV or more, the measured difference was typically a third of that, so a ranking of metals is the calculation's, and may not hold in real contacts. The 25 electron barriers that were calculated at 0.6 eV or less, with 1.5 eV or more for holes, were 0.5 eV too low on average. About a fifth of the library was added after this comparison: most of its magnets, ordered alloys and semimetals, every crystal of over 24 atoms, and those with Pr, Nd or a noble gas. Eleven electron barriers with those metals, seven of them Cr's, were then 0.77 eV off, or 0.43 without Cr on BN, which was 2.2 eV too low. Three more were stopped unfinished.", "properties": {"electron barrier": {"bar": "missed, with an error in a change of substrate of 0.63 eV, against a bar of 0.40 and 1.31 for predicting no change", "least_change_taken_as_resolved": "0.65 eV"}, "hole barrier": {"bar": "missed, with an error in a change of substrate of 0.80 eV, against a bar of 0.40 and 1.71 for predicting no change", "least_change_taken_as_resolved": "0.8 eV"}}, "failed": {"a barrier's change between two metals on one substrate": "an error of 0.44 eV, against a bar of 0.40 and 0.38 for predicting no change", "work of separation": "an error in a change of 1.04 J/m², against a bar of 0.45 and 0.54 for predicting no change"}}, "known_limit": "Against measurements of liquid metals on crystals with a gap, this method's works of separation did worse than predicting no change. They are those of ideal, clean faces, and can be many times the measured ones, above all on diamond, SiC and nitrides. Our DFT code often warns that a k-mesh, which is shifted off Γ, lacks the crystal's symmetry. For 107 bulk crystals with that warning, the HSE06 gaps were within 0.1 eV of VASP's. Its effect on the slabs is untested.", "warnings": ["Nothing tests how far the two crystals would react in time, or whether this interface could be grown. Other faces, endings or oxygen contents can give very different values."], "caution": "Some of these results are doubtful; see the notes after them.", "substrate": {"formula": "K2Se", "space_group": "Fm-3m", "lattice_lengths_A": [7.636, 7.636, 7.636], "face": "(111)", "cells_in_the_ending": 1, "outer_planes_before_relaxing": "K, Se at 1.1 Å, K at 2.2 Å", "on_the_relaxed_bare_face": "each element's outermost atom lies at a depth of 0.0 Å for K and 1.1 Å for Se", "hse06_gap_eV": 2.96, "r2scan_rvv10_gap_without_spin_orbit_coupling_eV": 2.48, "spin_orbit_coupling_included": true, "bare_ionisation_energy_eV": 3.82, "bare_electron_affinity_eV": 0.86}, "film": {"formula": "Co", "space_group": "Fm-3m", "lattice_lengths_A": [3.502, 3.502, 3.502], "face": "(111)", "cells_in_the_ending": 1, "outer_planes_before_relaxing": "Co, Co at 2.0 Å", "note": "The lattice lengths are the unstrained crystal's, and the bare levels the strained film's.", "bare_work_function_eV": 4.89}, "fit": "13 cells of Co(111) on 3 of K₂Se(111), with [3-41] along [1-21], in 75.7 Å² and 123 atoms; the film is strained by +4.7% and +4.7% in the plane and −5.2% along its normal", "values": {"electron_barrier_eV": -0.36, "hole_barrier_eV": 3.32, "work_of_separation_J_per_m2": 0.57, "shortest_distance_across_A": 2.54, "interface_dipole_eV": 4.39}, "standard_errors": {"electron_barrier_eV": 0.36, "hole_barrier_eV": 0.36, "interface_dipole_eV": 0.36}, "definitions": {"electron_barrier_eV": "The substrate's conduction edge less the Fermi level.", "hole_barrier_eV": "The Fermi level less the substrate's valence edge.", "work_of_separation_J_per_m2": "The energy to part the interface into two relaxed slabs, with the film still strained.", "shortest_distance_across_A": "The shortest distance between an atom of the substrate and one of the film.", "interface_dipole_eV": "How far joining raises the film's levels against the substrate's, from where a common vacuum level puts them.", "standard_errors": "Rough allowances for tied endings, a field in a slab, charge in r²SCAN's bands or a semimetal's gap on the k-mesh. They aren't statistical, and leave out the method's own error."}, "search": ["the learned potential PET-MAD, with D3's dispersion, relaxed 32 placings, and has a work of separation of 0.94 J/m² for this one", "K₂Se ends, before relaxing and in one cell of its face, in K, Se at 1.1 Å, K at 2.2 Å", "the potential has no spin, and was given Ni in place of Co", "in the search, ferromagnetic Co kept its bulk's structure throughout"], "other_endings": [], "bonding": "shortest distance across 2.54 Å (Co–Se, the film's atom first); contacts within 1.17 times their covalent radii and 0.7 Å of both atoms' shortest: Co–Se 9.2 per nm² at 2.54–2.64 Å, Co–K 17.2 per nm² at 3.06–3.76 Å", "structure": {"cell_A": [[0.0, 9.352, 0.0], [-8.099, -4.676, 0.0], [0.0, 0.0, 43.2]], "symbols": "K Se K K Se K K Se K K Se K K Se K K Se K K Se K K Se K K Se K K Se K K Se K K Se K K Se K K Se K K Se K Co Co Co Co Co Co Co Co Co Co Co Co Co Co Co Co Co Co Co Co Co Co Co Co Co Co Co Co Co Co Co Co Co Co Co Co Co Co Co Co Co Co Co Co Co Co Co Co Co Co Co Co Co Co Co Co Co Co Co Co Co Co Co Co Co Co Co Co Co Co Co Co Co Co Co Co Co Co", "substrate_atoms": 45, "positions_from_the_learned_potential_A": [[-2.7, 1.56, 6.57], [-5.4, 3.12, 7.65], [-5.39, 0.01, 8.78], [-5.4, 3.12, 10.97], [-5.4, 0.0, 12.07], [-2.7, 1.56, 13.17], [-5.4, 0.0, 15.38], [-2.7, 1.56, 16.48], [-5.4, 3.12, 17.58], [-2.7, 1.56, 19.78], [-5.4, 3.12, 20.89], [-5.4, 0.01, 21.73], [-5.37, 3.13, 24.27], [-5.37, 0.01, 25.11], [-2.69, 1.56, 24.26], [-5.4, -3.11, 6.57], [-8.1, -1.56, 7.65], [-8.09, -4.67, 8.78], [-0.0, 3.12, 10.97], [-0.0, 0.0, 12.07], [-5.4, -3.12, 13.17], [-0.0, 0.0, 15.38], [-5.4, -3.12, 16.48], [-0.0, 3.12, 17.58], [-5.4, -3.12, 19.78], [0.0, 3.12, 20.89], [-8.1, -4.67, 21.59], [-8.08, -1.55, 24.26], [-8.08, 4.68, 24.65], [-5.37, -3.1, 24.26], [-0.0, 6.24, 6.57], [-2.7, -1.56, 7.65], [-2.69, 4.68, 8.78], [-2.7, -1.56, 10.97], [-2.7, 4.68, 12.07], [-0.0, 6.23, 13.17], [-2.7, 4.68, 15.38], [0.0, 6.23, 16.48], [-2.7, -1.56, 17.58], [0.0, 6.23, 19.78], [-2.7, 7.79, 20.89], [-2.69, 4.68, 21.73], [-2.68, 7.79, 24.27], [-2.67, 4.69, 25.11], [-8.07, 1.56, 24.26], [-1.62, 5.77, 36.63], [-2.66, 4.69, 34.71], [-3.07, 6.13, 32.8], [-1.62, 5.77, 30.88], [-2.66, 4.69, 28.96], [-3.07, 6.13, 27.05], [-7.23, 1.82, 36.63], [-0.16, 5.41, 34.71], [-0.58, 6.85, 32.8], [-7.23, 1.82, 30.88], [-0.16, 5.41, 28.96], [-0.58, 6.85, 27.05], [-7.85, -0.7, 36.63], [-0.79, 2.9, 34.71], [-1.2, 4.33, 32.8], [-7.85, -0.7, 30.88], [-0.79, 2.9, 28.96], [-1.2, 4.33, 27.05], [-4.73, 2.54, 36.63], [-5.77, 1.46, 34.71], [-6.19, 2.9, 32.8], [-4.73, 2.54, 30.88], [-5.77, 1.46, 28.96], [-6.19, 2.9, 27.05], [-5.36, 0.02, 36.63], [-6.39, -1.06, 34.71], [-6.81, 0.38, 32.8], [-5.36, 0.02, 30.88], [-6.39, -1.06, 28.96], [-6.81, 0.38, 27.05], [-5.98, -2.5, 36.63], [-7.02, -3.58, 34.71], [-7.43, -2.14, 32.8], [-5.98, -2.5, 30.88], [-7.02, -3.58, 28.96], [-7.43, -2.14, 27.05], [-2.24, 3.26, 36.63], [-3.28, 2.18, 34.71], [-3.69, 3.61, 32.8], [-2.24, 3.26, 30.88], [-3.28, 2.18, 28.96], [-3.69, 3.61, 27.05], [-2.86, 0.74, 36.63], [-3.9, -0.34, 34.71], [-4.32, 1.1, 32.8], [-2.86, 0.74, 30.88], [-3.9, -0.34, 28.96], [-4.32, 1.1, 27.05], [-3.49, -1.78, 36.63], [-4.53, 6.49, 34.71], [-4.94, -1.42, 32.8], [-3.49, -1.78, 30.88], [-4.53, 6.49, 28.96], [-4.94, -1.42, 27.05], [-4.11, 5.05, 36.63], [-5.15, 3.97, 34.71], [-5.56, 5.41, 32.8], [-4.11, 5.05, 30.88], [-5.15, 3.97, 28.96], [-5.56, 5.41, 27.05], [-0.37, 1.46, 36.63], [-1.41, 0.38, 34.71], [-1.83, 1.82, 32.8], [-0.37, 1.46, 30.88], [-1.41, 0.38, 28.96], [-1.83, 1.82, 27.05], [-0.99, 8.29, 36.63], [-2.03, 7.21, 34.71], [-2.45, -0.7, 32.8], [-0.99, 8.29, 30.88], [-2.03, 7.21, 28.96], [-2.45, -0.7, 27.05], [-6.6, 4.33, 36.63], [-7.64, 3.26, 34.71], [-8.06, 4.69, 32.8], [-6.6, 4.33, 30.88], [-7.64, 3.26, 28.96], [-8.06, 4.69, 27.05]], "relaxed_positions_A": [[-2.7, 1.56, 6.57], [-5.4, 3.12, 7.65], [-5.39, 0.01, 8.78], [-5.4, 3.12, 10.97], [-5.4, 0.0, 12.07], [-2.7, 1.56, 13.17], [-5.4, 0.0, 15.38], [-2.7, 1.56, 16.48], [-5.4, 3.12, 17.58], [-2.7, 1.56, 19.78], [-5.4, 3.12, 20.89], [-5.4, 0.0, 21.67], [-5.4, 3.1, 24.23], [-5.37, 0.01, 24.88], [-2.65, 1.6, 24.22], [-5.4, -3.11, 6.57], [-8.1, -1.56, 7.65], [-8.09, -4.67, 8.78], [0.0, 3.12, 10.97], [0.0, 0.0, 12.07], [-5.4, -3.12, 13.17], [0.0, 0.0, 15.38], [-5.4, -3.12, 16.48], [0.0, 3.12, 17.58], [-5.4, -3.12, 19.78], [0.0, 3.12, 20.89], [-8.1, -4.68, 21.42], [-8.03, -1.56, 24.22], [-8.07, 4.68, 24.4], [-5.36, -3.14, 24.23], [-0.0, 6.24, 6.57], [-2.7, -1.56, 7.65], [-2.69, 4.68, 8.78], [-2.7, -1.56, 10.97], [-2.7, 4.68, 12.07], [0.0, 6.23, 13.17], [-2.7, 4.68, 15.38], [0.0, 6.23, 16.48], [-2.7, -1.56, 17.58], [0.0, 6.23, 19.78], [-2.7, 7.79, 20.89], [-2.7, 4.68, 21.68], [-2.69, 7.84, 24.22], [-2.67, 4.68, 24.89], [-8.11, 1.57, 24.22], [-1.61, 5.77, 36.78], [-2.65, 4.7, 34.87], [-3.07, 6.13, 32.95], [-1.61, 5.76, 30.97], [-2.66, 4.7, 28.95], [-3.07, 6.16, 27.04], [-7.22, 1.82, 36.78], [-0.16, 5.41, 34.87], [-0.58, 6.85, 32.95], [-7.22, 1.82, 30.97], [-0.16, 5.38, 28.98], [-0.57, 6.85, 27.19], [-7.84, -0.7, 36.78], [-0.78, 2.9, 34.87], [-1.2, 4.34, 32.95], [-7.84, -0.71, 30.99], [-0.8, 2.93, 29.01], [-1.19, 4.31, 27.04], [-4.73, 2.54, 36.78], [-5.77, 1.46, 34.87], [-6.18, 2.9, 32.95], [-4.73, 2.53, 30.98], [-5.77, 1.43, 28.98], [-6.2, 2.93, 27.19], [-5.35, 0.02, 36.78], [-6.39, -1.06, 34.87], [-6.81, 0.38, 32.95], [-5.35, 0.01, 30.98], [-6.38, -1.05, 28.98], [-6.8, 0.39, 27.03], [-5.98, -2.5, 36.78], [-7.01, -3.58, 34.87], [-7.43, -2.14, 32.95], [-5.98, -2.51, 30.97], [-7.05, -3.6, 29.0], [-7.46, -2.17, 27.19], [-2.24, 3.26, 36.78], [-3.28, 2.18, 34.87], [-3.69, 3.62, 32.95], [-2.25, 3.25, 30.97], [-3.31, 2.18, 28.98], [-3.72, 3.6, 27.04], [-2.86, 0.74, 36.78], [-3.9, -0.34, 34.87], [-4.31, 1.1, 32.95], [-2.85, 0.73, 30.97], [-3.93, -0.33, 28.98], [-4.32, 1.08, 27.04], [-3.48, -1.78, 36.78], [-4.52, 6.49, 34.87], [-4.94, -1.42, 32.95], [-3.48, -1.78, 30.99], [-4.51, 6.52, 28.98], [-4.96, -1.42, 27.04], [-4.11, 5.05, 36.78], [-5.14, 3.98, 34.87], [-5.56, 5.41, 32.95], [-4.1, 5.06, 30.97], [-5.11, 3.97, 29.01], [-5.58, 5.43, 27.18], [-0.37, 1.46, 36.78], [-1.41, 0.38, 34.87], [-1.82, 1.82, 32.95], [-0.37, 1.46, 30.98], [-1.37, 0.36, 29.0], [-1.83, 1.8, 27.18], [-0.99, 8.29, 36.78], [-2.03, 7.21, 34.87], [-2.44, -0.7, 32.95], [-0.99, 8.28, 30.99], [-2.07, 7.19, 29.01], [-2.42, -0.71, 27.19], [-6.6, 4.34, 36.78], [-7.64, 3.26, 34.87], [-8.05, 4.7, 32.95], [-6.59, 4.33, 30.99], [-7.66, 3.3, 28.99], [-8.06, 4.7, 26.94]], "largest_force_eV_per_A": 0.049}, "notes_on_the_results": {"warnings": ["The Fermi level has reached r²SCAN's own conduction band, whose carriers hold it back, so the barriers are less sure. The edges are read just behind the relaxed atoms.", "A negative barrier's size isn't reliable, since the edges were corrected after the charge had settled, and the k-mesh misses the band's extremum. It means that there is little or no barrier, and that the other is about the gap.", "The joined cell has rearranged, moving an atom of K in K₂Se by 2.2 Å, and another search could end elsewhere."]}, "run_times": ["structure search with the learned potential PET-MAD and D3 (123 atoms): 130 s on 16 vCPUs (AMD EPYC).", "r²SCAN+rVV10 potentials and edges of a bulk crystal in our DFT code (3 atoms): 5 s on 16 vCPUs (AMD EPYC).", "HSE06 band edges of a bulk crystal in our DFT code (3 atoms): 11 s on 16 vCPUs (AMD EPYC).", "r²SCAN+rVV10 relaxation of a slab in our DFT code, 3 runs (45 to 123 atoms): 39 to 2,722 s each on 16 vCPUs (AMD EPYC, Intel Xeon).", "r²SCAN+rVV10 single point of a slab in our DFT code (123 atoms): 727 s on 60 vCPUs (Intel Xeon).", "r²SCAN+rVV10 single point of a slab in our DFT code, 2 runs (45 to 78 atoms): 42 to 159 s each on 16 vCPUs (AMD EPYC, Intel Xeon)."]}